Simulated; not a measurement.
{"formula": "Fr3LaNb2O8", "space_group": "P-3m1", "property": "effective masses", "method": {"name": "r²SCAN without spin–orbit coupling or phonons, as the bare bands' conductivity masses, averaged over each edge's carriers at 300 K", "program": "The DFT code and BoltzTraP2 26.3.1"}, "notes": ["A carrier's mass is the harmonic mean over directions.", "The distance to the next band is the least at one k-point, among the states within 0.1 eV of the edge.", "The remaining notes are on the crystal's structure and ground state.", "Nearly all the compounds of Fr from which the hull is built are copies of like elements' compounds, so a missing competing phase is likelier than usual.", "In a wide-gap oxide of Ti, V, Nb, Ta, Mo or W, the gap in r²SCAN is typically 0 to 15% below the measured edge of absorption, by our tests."], "caution": "Some of these results are doubtful; see the notes after them.", "structure": {"cell": {"a": 6.509, "c": 8.586}, "sites": [["Fr", "1a", 0, 0, 0], ["Fr", "2d", "1/3", "2/3", 0.2817], ["La", "1b", 0, 0, 0.5], ["Nb", "2d", "1/3", "2/3", 0.7338], ["O", "2d", "1/3", "2/3", 0.9428], ["O", "6i", 0.1758, 0.8242, 0.6636]], "relaxed_in": "r²SCAN", "starting_structure": "a guess, made by putting other elements into another crystal's structure, with its cell estimated from like compounds, by learned potentials and a fit to DFT's volumes"}, "values": {"electron_mass_mₑ": 0.42, "electron_masses_by_direction_mₑ": {"in the ab plane": 0.41, "along c": 0.44}, "electron_density_of_states_mass_mₑ": 0.41, "effective_density_of_conduction_states_at_300_K_per_cm3": 6.5e+18, "conduction_bottom_at": "Γ", "distance_to_the_next_conduction_band_eV": 0.08, "hole_mass_mₑ": 5.9, "hole_masses_by_direction_mₑ": {"in the ab plane": 7.5, "along c": 4.2}, "hole_density_of_states_mass_mₑ": 13, "effective_density_of_valence_states_at_300_K_per_cm3": 1.2e+21, "valence_top_at": "M", "distance_to_the_next_valence_band_eV": 0.0}, "ground_state": {"method": "r²SCAN", "program": "dft", "energy_above_hull_meV_per_atom": 6, "magnetic_order": "none"}, "notes_on_the_results": {"on_the_method": {"known_error": "We have no test on bands as narrow as its holes', whose masses depend strongly on the functional, and whose real carriers often hop as small polarons, while in our tests the electrons' masses of 12 semiconductors were 8% off HSE06's."}}, "run_times": {"this_property": ["r²SCAN single point with band energies, 2 runs (14 atoms, 36 k-points): 7 s (bands at 1 k-point) and 27 s (bands at 31 k-points) on 4 vCPUs.", "r²SCAN single point with band energies, 4 runs (14 atoms, 36 k-points): from 15 s (bands at 71 k-points) to 44 s (bands at 320 k-points) on 16 vCPUs, summing to 99 s.", "BoltzTraP2, band interpolation and Boltzmann transport (14 atoms, 11 bands, 262 irreducible k-points): 7 s on 4 vCPUs (AMD EPYC).", "Together these used 29 vCPU-minutes."]}}